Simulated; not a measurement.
{"formula": "LaMg2Ru", "space_group": "Pnma", "property": "Bader charges", "method": {"name": "r²SCAN, with Bader's analysis of the density", "program": "our DFT code", "known_error": "In our tests on over 100 crystals, our DFT code's and VASP's mean charges of an element differed by 0.01 e in the median, and by about 0.3 e at most, in perchlorates, where our DFT code's match a calculation with all the electrons."}, "notes": ["A Bader charge is not an oxidation state: in a salt it's usually smaller, and in an alloy it also counts how the atoms share the space.", "Our own script averages the atoms' charges, and gives any maximum of the density on a bond between two like atoms of a non-metal or metalloid to those atoms.", "Electrons between the atoms, as in an electride, count as an atom's unless the density has a maximum there."], "structure": {"cell": {"a": 7.508, "b": 8.385, "c": 5.977}, "sites": [["La", "4c", 0.0569, 0.25, 0.0999], ["Mg", "8d", 0.1573, 0.0657, 0.6145], ["Ru", "4c", 0.3383, 0.25, 0.9268]], "relaxed_in": "r²SCAN", "starting_structure": "a guess, made by putting other elements into another crystal's structure, and relaxing or resizing it with learned potentials"}, "values": {"mean_charges_e": {"La": 0.96, "Mg": 1.28, "Ru": -3.52}, "mean_basin_volumes_Å3": {"La": 27.0, "Mg": 9.7, "Ru": 47.7}}, "ground_state": {"method": "r²SCAN", "program": "our DFT code", "energy_above_hull_meV_per_atom": 0, "magnetic_order": "none"}, "notes_on_the_results": {"notes": ["The remaining notes are on the crystal's structure and ground state.", "An estimate puts this formula's other structure higher. It rests on a stored DFT result in ABINIT's r²SCAN, shifted by a fit to the scale of our DFT code's r²SCAN. Only the shift depends on a structure that a learned potential relaxed."]}, "run_times": {"this_property": ["Our DFT code, r²SCAN single point with Bader charges (16 atoms, 240 k-points): 26 s on 16 vCPUs (Intel Xeon)."]}}